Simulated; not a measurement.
{"formula": "Tl2RhF5", "space_group": "C2/c", "property": "effective masses", "method": {"name": "r²SCAN without spin–orbit coupling or phonons, as the bare bands' conductivity masses, averaged over each edge's carriers at 300 K", "program": "Our DFT code and BoltzTraP2 26.3.1"}, "notes": ["A carrier's mass is the harmonic mean over directions.", "The distance to the next band is the least at one k-point, among the states within 0.1 eV of the edge.", "Values are capped at 50 mₑ. A heavier mass is only rough, and the interpolation's noise can make it far too light.", "The remaining notes are on the crystal's structure and ground state.", "In our tests on compounds of Rh, Ir, Pd, Pt or Au with oxygen or a halogen, the gap in r²SCAN was typically 30 to 50% narrower than HSE06's, which may itself be too wide."], "caution": "Some of these results are doubtful; see the notes after them.", "structure": {"cell": {"a": 13.608, "b": 6.192, "c": 7.565, "beta": 121.21}, "sites": [["Tl", "8f", 0.1641, 0.4989, 0.4804], ["Rh", "4a", 0, 0, 0], ["F", "4e", 0, 0.8843, 0.25], ["F", "8f", 0.0486, 0.2918, 0.1193], ["F", "8f", 0.1607, 0.1014, 0.6229]], "relaxed_in": "r²SCAN", "starting_structure": "a guess, made by putting other elements into another crystal's structure, and relaxing or resizing it with learned potentials"}, "values": {"electron_mass_mₑ": 2.3, "electron_masses_by_direction_mₑ": {"along c": 0.77, "along b": "over 50", "normal to the bc plane": "over 50"}, "electron_density_of_states_mass_mₑ": 6.9, "effective_density_of_conduction_states_at_300_K_per_cm3": 4.5e+20, "conduction_bottom_at": "Γ", "distance_to_the_next_conduction_band_eV": 0.95, "hole_mass_mₑ": 3.2, "hole_masses_by_direction_mₑ": {"at 13° from the normal to the ab plane": 2.0, "at 13° from a": 3.4, "along b": 7.1}, "hole_density_of_states_mass_mₑ": 3.4, "effective_density_of_valence_states_at_300_K_per_cm3": 1.5e+20, "valence_top_at": "Γ", "distance_to_the_next_valence_band_eV": 0.02}, "ground_state": {"method": "r²SCAN", "program": "our DFT code", "energy_above_hull_meV_per_atom": 2, "magnetic_order": "none"}, "notes_on_the_results": {"notes": ["Electrons, whose edge lies at Γ: 0.77 mₑ along c, 60 along b and 140 normal to the bc plane, with a harmonic mean of 2.25. Their density-of-states mass, with all bands and valleys, is 6.87 mₑ. At the edge's own wavevector, the next band lies 0.99 eV higher. Among the states within 0.1 eV of the edge, that vertical distance falls to about 0.95 eV.", "The gap of these bands, 1.32 eV, is well under HSE06's with spin–orbit coupling, 2.93, but HSE06 can overstate the gaps of such compounds, so either may be the nearer.", "The remaining notes are on the crystal's structure and ground state.", "An estimate puts this formula's other structure higher. It rests on a stored DFT result in VASP's r²SCAN, shifted by a fit to the scale of our DFT code's r²SCAN. Only the shift depends on a structure that a learned potential relaxed."], "on_the_method": {"known_error": "We have no test on bands as narrow as its holes', whose masses depend strongly on the functional, and whose real carriers often hop as small polarons."}}, "run_times": {"this_property": ["Our DFT code, r²SCAN single point with band energies, 5 runs (16 atoms, 36 k-points): from 12 s (bands at 69 k-points) to 32 s (bands at 320 k-points) on 16 vCPUs (Intel Xeon), summing to 90 s.", "BoltzTraP2, band interpolation and Boltzmann transport (16 atoms, 6 bands, 583 irreducible k-points): 7 s on 4 vCPUs (AMD EPYC).", "Together these used 24 vCPU-minutes."]}}